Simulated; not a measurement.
{"formula": "Cs3ReH8", "space_group": "I-42m", "property": "Bader charges", "method": {"name": "r²SCAN, with Bader's analysis of the density", "program": "our DFT code", "known_error": "In our tests on over 100 crystals, our DFT code's and VASP's mean charges of an element differed by 0.01 e in the median, and by about 0.3 e at most, in perchlorates, where our DFT code's match a calculation with all the electrons."}, "notes": ["Sites are numbered by element in the order of the structure's list, and are given only where an element's atoms differ by 0.05 e or more.", "A Bader charge is not an oxidation state: in a salt it's usually smaller, and in an alloy it also counts how the atoms share the space.", "Our own script averages the atoms' charges, and gives any maximum of the density on a bond between two like atoms of a non-metal or metalloid to those atoms.", "The values leave out spin–orbit coupling.", "The remaining notes are on the crystal's structure and ground state.", "The gap in r²SCAN is typically 20 to 30% too narrow, by our tests."], "structure": {"cell": {"a": 6.891, "c": 8.612}, "sites": [["Cs", "2a", 0, 0, 0], ["Cs", "4d", 0, 0.5, 0.25], ["Re", "2b", 0, 0, 0.5], ["H", "8i", 0.1, 0.1, 0.338], ["H", "8i", 0.173, 0.173, 0.5512]], "relaxed_in": "r²SCAN", "starting_structure": "a guess, made by putting other elements into another crystal's structure, and relaxing or resizing it with learned potentials"}, "values": {"mean_charges_e": {"Cs": 0.8, "Re": 1.02, "H": -0.43}, "charges_of_unlike_sites_e": {"H1": -0.4, "H2": -0.45}, "mean_basin_volumes_Å3": {"Cs": 37.1, "Re": 16.2, "H": 9.6}}, "ground_state": {"method": "r²SCAN", "program": "our DFT code", "energy_above_hull_meV_per_atom": 0, "magnetic_order": "none"}, "run_times": {"this_property": ["Our DFT code, r²SCAN single point with Bader charges (12 atoms, 192 k-points): 21 s on 4 vCPUs (Intel Xeon)."]}}